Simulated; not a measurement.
{"formula": "Ag2SiTe3", "space_group": "Cc", "property": "surface energy and band edges", "of": {"face": "(0 2 1)", "terminations": ["Te (out of AgTe), with Ag at 0.94 Å beneath it as cut", "Ag (out of AgTe), with Ag at 0.57 Å beneath it as cut"]}, "method": {"name": "r²SCAN+rVV10 on a slab", "program": "dft"}, "notes": ["The cut shares one plane's atoms unevenly between the two sides, and a face that ends in a whole plane can have very different values.", "The cut breaks 8.2 Ag–Te (2.73 to 2.92 Å) and 1.4 Si–Te (2.60 Å) bonds per nm², for the two new faces together.", "The slab's two sides differ, so its energy and stress are their means, and any pair of numbers is in the order of the terminations.", "The slab is bare and stoichiometric. A learned potential (PET-OMat) chose its cut.", "The values leave out spin–orbit coupling.", "The remaining notes are on the crystal's structure and ground state.", "r²SCAN+rVV10 puts Cu's and Ag's filled d levels too high, so such a compound's gap is typically 0.6 to 1.1 eV too narrow, and can close.", "With spin–orbit coupling a gap in r²SCAN+rVV10 is usually too narrow, so it needn't be nearer the real one than the gap without."], "caution": "Some of these results are doubtful; see the notes after them.", "values": {"mean_surface_energy_J_per_m2": null, "ionisation_energy_eV": null, "electron_affinity_eV": null}, "structure": {"cell": {"a": 7.431, "b": 13.48, "c": 7.399, "beta": 105.87}, "sites": [["Ag", "4a", 0, 0.0958, 0], ["Ag", "4a", 0.0325, 0.2654, 0.5385], ["Si", "4a", 0.0421, 0.42, 0.0421], ["Te", "4a", 0.3884, 0.4161, 0.1143], ["Te", "4a", 0.3988, 0.0695, 0.1777], ["Te", "4a", 0.4135, 0.2321, 0.6507]], "relaxed_in": "r²SCAN+rVV10", "starting_structure": "a guess, made by putting other elements into another crystal's structure, and relaxing or resizing it with learned potentials", "slab": {"atoms": 60, "thickness_A": 24.5, "surface_cell": {"a": 7.43, "b": 9.95, "gamma": 99.8}}}, "ground_state": {"method": "r²SCAN+rVV10", "program": "dft", "energy_above_hull_meV_per_atom": 21, "magnetic_order": "none"}, "notes_on_the_results": {"notes": ["As cut, the slab has an electric field inside, from a polar cut or from charge that passes between its sides, and it wasn't relaxed. Another termination of this face needn't have one. Such a field tilts a slab's levels, and makes its energy depend on its thickness. So its figures are unreliable, and none is given as a value.", "The remaining notes are on the crystal's structure and ground state.", "Another structure of this formula, one built by analogy with a form of Ag₂SiS₃, in space group P2_1/c, lies 6 meV per atom below the crystal."], "on_the_method": {"known_error": "None applies, since it gives no value."}}, "run_times": {"this_property": ["The learned potential PET-OMat, first guess at the structure, which DFT may not use (12 atoms): 12 s on 4 vCPUs (Intel Xeon).", "The learned potential PET-OMat, screening and relaxations of candidate slabs, 5 runs (at most 128 atoms): from 61 s (1 face) to 8.2 min (14 faces) on 16 vCPUs, summing to 15 min.", "r²SCAN+rVV10 single point, 31 runs: from 14 s (24 atoms, 6 k-points, cell with vacuum) to 5.6 min (60 atoms, 48 k-points, cell with vacuum) on 16 vCPUs (AMD EPYC), summing to 51 min.", "r²SCAN+rVV10 single point, 3 runs (12 atoms): from 28 s to 40 s (both of those: 80 k-points) on 4 vCPUs (AMD EPYC), summing to 1.8 min.", "r²SCAN+rVV10 relaxation in a fixed cell, 8 runs (cell with vacuum): from 54 s (24 atoms, 9 k-points, 9 steps) to 4.3 min (60 atoms, 20 k-points, 6 steps) on 16 vCPUs (AMD EPYC), summing to 15 min.", "r²SCAN+rVV10 single point with band energies, 3 runs (cell with vacuum): from 77 s (36 atoms, 16 k-points, bands at 20 k-points) to 4.7 min (60 atoms, 48 k-points, bands at 17 k-points) on 16 vCPUs (AMD EPYC), summing to 7.3 min.", "r²SCAN+rVV10 single point with band energies, 2 runs (12 atoms, bands at 1 k-point): 19 s (45 k-points) and 24 s (4×4×4 k-mesh) on 4 vCPUs (AMD EPYC).", "HSE06 single point with band energies (12 atoms, 45 k-points, bands at 4 k-points): 71 s on 16 vCPUs (AMD EPYC).", "HSE06 single point, 2 runs: 3.1 min (12 atoms, 45 k-points) and 12 min (24 atoms, 6 k-points, cell with vacuum) on 16 vCPUs (AMD EPYC).", "Together these used 28 vCPU-hours.", "These runs were for 10 cuts of its faces together."]}}